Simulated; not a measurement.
{"film": "amorphous Ga–Sn oxide (Ga:Sn = 1:1)", "atoms_in_a_cell": {"Ga": 28, "Sn": 28, "O": 98}, "method": "Plane-wave PAW calculations in our DFT code, on periodic amorphous cells of 52 to 72 metal atoms, which a learned potential quenched and r²SCAN relaxed. The other methods are single points there, and the nuclei are at rest. DD-PBE0 has 1/ε∞ of exact exchange, and HISS is a double range-separated hybrid. DD-RSH-CAM has Thomas and Fermi's range here, counting any filled outer d shells, which isn't fitted to ε(q) as the published method's is. In the gaps that share is 0.279 and that range 1.29 Å⁻¹, while for ε∞ DD-PBE0's share is 1.11 over r²SCAN's ε∞ of the cell. The structures are from the one k-point (¼, ¼, ¼), and the levels and masses from a 2×2×2 mesh that includes Γ. Permittivities are by perturbation theory, with the field on a shifted 2×2×2 mesh in r²SCAN, and at that one k-point in DD-PBE0, which lowered a hybrid's ε∞ by 1% in a cell of InGaZnO₄. The middle of the smooth cutoff is at 540 eV, or 510 in the hybrids and 570 in TASK, and the ageing's trials were at 330.", "film's_making": "The film is modelled by 6 cubic and periodic cells of 154 atoms, with no surface and no hydrogen of their own. They're fully oxidised (Ga at +3, Sn at +4), so no cation dopes them, and they have no carriers. A learned potential cooled each from a melt, at 30 K/ps from 1,900 to 700 K, at no pressure. Its cations began mixed at random, and cells so small can't show whether they would separate. r²SCAN relaxed the cells to zero pressure, though a cube keeps a shear stress, mostly of 1 to 2 GPa, and aged them: it put a vacancy (neutral, and +2) or a proton at each O, or a hydride beside each metal atom, relaxed, undid that and relaxed again, and kept forms that were over 0.04 eV lower with no O–O or metal–metal bond. A wider search can still find lower ones. A sputtered or ALD film isn't made so, and its structure may differ.", "definitions": "The gap is from the highest filled level to the lowest empty one. The former is a localised tail state, so it isn't a Tauc gap. An edge's zero is the electrostatic potential within 0.5 Å of the O nuclei, less the free atom's, as a mean. It depends on the PAW datasets, so only changes between films in one method mean anything. Those aren't band offsets, since the zero moves with O's neighbours, as a core level does. The mass is the mean of three at the conduction band's minimum, with no carriers. The ions' part is harmonic and at fixed strain, and one soft mode can raise it greatly, so a film's is its cells' median. A metal atom is bonded to each O within 2.4 Å for Ga and 2.6 Å for Sn. The number of atoms that a state is spread over is the inverse of the sum of their shares' squares. Bragg strength is the mean of the three largest |⟨exp(ik·r)⟩|², and crystal-like atoms are counted by Steinhardt's q₆, each for the more ordered of the cations and the anions. A cell that passed 0.35 or 25% was dropped.", "known_errors": "The following tests are of the same methods in amorphous In–Ga–Zn oxides, and not in this film. In one cell of InGaZnO₄, Γ alone gave gaps within 0.05 eV (1.1%) of this mesh's in r²SCAN, TASK, HSE06, PBE0, DD-RSH-CAM and G₀W₀, and finer meshes raised r²SCAN's ε∞ by 0.4%. G₀W₀'s gap there, at Γ, was 21% wider from HSE06 than from r²SCAN. Before any ageing, eight cells of InGaZnO₄ that were three times as large had mean gaps at Γ 11 ± 4% narrower in r²SCAN and 7 ± 2% in HSE06 than eight of 168 atoms (with standard errors). So the gap isn't converged in size, probably since a larger cell holds a deeper tail state. In r²SCAN those cells were 1.3 ± 0.8% denser, and their mean bonds 0.1 to 0.2% longer. For ten cells drawn at random across the films, r²SCAN in VASP (at 600 eV, with its own PAW datasets) gave gaps at Γ 1.2 to 2.7% narrower than our DFT code's, and pressures of 0.8 to 1.1 GPa, which our DFT code's stiffnesses turn into 0.8 to 1.2% more volume. With harder datasets, at 750 eV and Γ alone, one of them had −0.6 GPa.", "lab_check": "Measured amorphous oxides with Sn, Si or Mg were compared with the nearest of our films, or with a mean of two. Films with W, Al, Hf or any other added cation weren't checked, nor were any masses, edges or permittivities. Four densities, of In–Si and In–Sn oxides, were 7.2% off in r²SCAN (root mean square), and their changes by 60% of the measured ones, which misses our bars of 5 and 50%. In–Si's three were 5 to 9% too high and In–Sn's 4% too low, but they were measured in different ways. With no bar set, ours were 16 and 21% denser than an ALD Sn–Zn oxide and SnO₂ from solution. The peaks of nine In–O, Sn–O and Zn–O bond lengths were 0.8% off (root mean square), within our bar of 2%. Against six measured gaps of oxides with Sn or Mg, HSE06's were 17 to 45% too narrow (31% on average), which misses our bar of 15%, r²SCAN's 63% and TASK's 36%, while DD-RSH-CAM's were on average 18% too wide. HISS's and DD-PBE0's were 12 and 15% off, either way (root mean squares). No method gave the changes from film to film better than guessing none, though the papers' ways of reading a gap differ by about as much as their films do. A measured gap is an extrapolated onset, which leaves out the tail states that set these.", "cell": 5, "structure_in_r²SCAN": {"cube's_side_Å": 12.3855, "positions_Å": ["Ga 12.104 5.053 8.707", "Ga 0.556 10.274 2.076", "Ga 9.064 0.271 10.915", "Ga 3.847 12.258 10.045", "Ga 8.944 4.929 7.989", "Ga 1.887 3.415 6.428", "Ga 5.345 9.685 3.601", "Ga 6.322 10.763 11.160", "Ga 12.033 7.665 3.590", "Ga 1.983 10.438 8.451", "Ga 2.569 2.314 9.527", "Ga 5.117 12.069 1.077", "Ga 6.827 5.576 5.400", "Ga 8.040 2.075 8.188", "Ga 8.642 10.651 0.805", "Ga 5.364 10.520 8.016", "Ga 10.134 0.177 6.241", "Ga 4.995 2.705 11.666", "Ga 7.221 7.258 2.374", "Ga 12.170 10.328 10.401", "Ga 0.677 0.853 4.660", "Ga 4.139 7.624 1.407", "Ga 0.434 5.775 1.247", "Ga 10.195 8.011 1.484", "Ga 1.147 7.657 7.502", "Ga 10.867 5.727 11.450", "Ga 0.375 3.178 11.354", "Ga 2.838 5.091 8.988", "Sn 11.135 3.063 6.268", "Sn 2.550 5.306 3.409", "Sn 2.530 2.423 1.839", "Sn 4.011 6.210 6.041", "Sn 10.478 7.737 9.102", "Sn 8.275 3.472 11.224", "Sn 11.722 9.634 6.168", "Sn 12.263 0.497 0.510", "Sn 8.191 2.574 4.284", "Sn 11.950 0.572 9.149", "Sn 7.109 2.247 1.464", "Sn 9.524 5.353 4.036", "Sn 4.902 7.746 10.277", "Sn 7.155 8.120 7.179", "Sn 9.026 10.626 8.643", "Sn 10.448 3.150 1.082", "Sn 4.905 2.601 4.654", "Sn 8.755 9.661 4.260", "Sn 7.072 12.036 5.846", "Sn 2.402 8.900 5.015", "Sn 3.594 0.320 6.585", "Sn 7.843 7.549 11.511", "Sn 3.103 11.942 3.443", "Sn 10.181 0.114 3.071", "Sn 1.514 7.622 10.708", "Sn 2.667 10.235 12.075", "Sn 3.421 5.232 12.075", "Sn 6.078 4.799 8.935", "O 5.500 12.191 7.024", "O 2.066 12.226 5.378", "O 5.522 8.643 8.395", "O 9.881 1.875 5.144", "O 1.551 0.937 3.035", "O 3.356 7.079 4.245", "O 3.824 3.438 0.518", "O 4.644 10.947 2.470", "O 12.022 4.295 0.462", "O 5.822 7.179 5.848", "O 1.734 10.287 3.513", "O 6.499 3.058 8.048", "O 10.317 10.799 7.057", "O 10.927 4.796 5.280", "O 11.667 8.100 7.457", "O 4.407 11.310 11.938", "O 5.418 11.379 9.647", "O 4.039 9.961 4.848", "O 1.316 1.906 0.281", "O 3.337 8.816 10.796", "O 1.441 8.718 8.994", "O 8.758 2.178 0.377", "O 0.144 3.800 7.455", "O 7.467 5.909 7.354", "O 6.755 1.665 5.373", "O 11.592 4.359 10.310", "O 11.250 6.753 0.563", "O 11.199 1.646 2.172", "O 9.455 6.825 10.630", "O 9.490 3.217 7.639", "O 11.227 2.019 11.873", "O 3.191 6.441 10.170", "O 6.845 11.082 0.536", "O 1.482 4.142 2.160", "O 9.128 8.937 0.142", "O 10.467 5.890 8.194", "O 7.573 6.540 0.757", "O 0.742 1.990 9.812", "O 8.656 8.533 8.548", "O 3.465 2.308 6.073", "O 6.803 10.399 4.484", "O 4.791 4.212 10.419", "O 4.529 0.506 4.587", "O 3.796 0.826 1.893", "O 9.112 10.881 2.587", "O 10.512 6.749 3.102", "O 1.263 9.904 6.570", "O 0.256 11.146 8.682", "O 8.912 11.732 4.986", "O 11.402 1.160 7.265", "O 3.609 5.895 1.786", "O 12.020 6.949 10.220", "O 8.396 0.466 7.306", "O 3.551 3.365 3.401", "O 2.823 7.736 6.711", "O 3.545 10.740 7.549", "O 4.737 6.833 12.169", "O 8.233 4.286 5.335", "O 0.766 9.299 11.580", "O 9.621 12.025 0.104", "O 11.835 8.815 2.118", "O 10.066 12.342 9.381", "O 3.895 1.601 10.673", "O 8.056 4.584 9.624", "O 2.971 0.738 8.472", "O 0.568 2.535 5.346", "O 1.283 6.002 8.334", "O 5.899 1.210 0.312", "O 7.614 6.096 3.748", "O 6.448 3.038 3.157", "O 0.912 6.494 2.867", "O 2.107 4.017 10.718", "O 5.252 4.601 5.310", "O 9.344 3.780 2.774", "O 4.446 5.613 7.970", "O 12.112 12.025 11.078", "O 6.488 6.566 10.002", "O 1.649 6.313 12.276", "O 6.597 3.598 12.303", "O 5.602 8.176 2.522", "O 1.509 11.369 0.877", "O 8.426 8.261 5.669", "O 7.261 10.358 7.331", "O 10.574 9.629 9.799", "O 7.994 11.169 10.297", "O 8.598 8.449 2.639", "O 11.627 11.578 1.914", "O 10.743 9.352 4.510", "O 9.547 4.575 12.225", "O 2.377 11.189 10.246", "O 2.407 4.969 5.499", "O 11.471 12.258 4.706", "O 8.333 1.161 2.838", "O 2.938 8.947 1.200", "O 0.549 8.038 5.114", "O 2.688 3.510 8.144", "O 8.255 1.793 10.103", "O 6.386 8.899 11.165"], "greatest_shear_stress_from_being_held_cubic_GPa": 1.7}, "network_in_r²SCAN": {"percent_of_atoms_by_their_number_of_bonds": {"Ga": {"4": 43, "5": 46, "6": 11}, "Sn": {"5": 21, "6": 75, "7": 4}, "O": {"2": 7, "3": 86, "4": 7}}, "bonds'_quartiles_Å": {"Ga–O": [1.848, 1.884, 1.956], "Sn–O": [2.021, 2.068, 2.135]}, "percent_of_linked_polyhedra_that_share": {"a corner": 76, "an edge": 24, "a face": 0}, "radius_of_a_cell's_widest_void_to_the_nuclei_Å": 2.4, "Bragg_strength": 0.28, "percent_of_crystal-like_atoms": 9, "mean_Bader_charges_e": {"Ga": 1.99, "Sn": 2.56, "O": -1.3}}, "edge_states_in_HSE06": {"highest_filled": {"atoms_that_it_is_spread_over": 6, "percent_on": {"Ga": 2, "Sn": 1, "O": 96}}, "lowest_empty": {"atoms_that_it_is_spread_over": 123, "percent_on": {"Ga": 14, "Sn": 31, "O": 55}}}, "warnings_on_these_values": ["DD-PBE0's ε∞: coarse_field_mesh"], "values": {"gap, in eV": {"r²SCAN": 1.62, "TASK": 2.53, "HSE06": 2.68, "HISS": 3.7, "DD-PBE0": 3.68, "DD-RSH-CAM": 4.44}, "valence edge against a reference at the O atoms, in eV": {"r²SCAN": -10.25, "TASK": -10.79, "HSE06": -11.04, "HISS": -12.12, "DD-PBE0": -11.66, "DD-RSH-CAM": -12.42}, "conduction edge against a reference at the O atoms, in eV": {"r²SCAN": -8.63, "TASK": -8.26, "HSE06": -8.35, "HISS": -8.42, "DD-PBE0": -7.99, "DD-RSH-CAM": -7.97}, "electron's effective mass, in m₀": {"r²SCAN": 0.256, "TASK": 0.312, "HSE06": 0.272}, "optical permittivity ε∞": {"r²SCAN": 3.99, "DD-PBE0": 3.62}, "ions' part of the static permittivity": {"r²SCAN": 8.6}, "density, in g/cm³": {"r²SCAN": 5.98}, "mean Ga–O bond, in Å": {"r²SCAN": 1.918}, "mean Sn–O bond, in Å": {"r²SCAN": 2.087}, "mean number of bonds of Ga": {"r²SCAN": 4.68}, "mean number of bonds of Sn": {"r²SCAN": 5.82}, "mean number of bonds of O": {"r²SCAN": 3.0}}, "ageing_in_r²SCAN": {"trials": 539, "distinct_lower_forms_found,_summed_over_their_rounds": 3, "lower_forms_taken": 1, "each_cell's_fall_in_energy_eV": [0.13], "like_trials_afterwards_at_random_sites": 24, "falls_of_over_0.04_eV_in_those": []}, "note_on_the_runs": "A run of the ageing, or of its test, holds up to about 50 relaxations, of which only the longest gives the steps and atoms below. A figure in a warning there is one run's.", "run_times": ["anneals by molecular dynamics, and relaxations with a learned potential, and not DFT, 3 runs (154 atoms): 132 to 997 s each on one shared H100.", "r²SCAN relaxation of the atoms and the volume, in our DFT code, 2 runs (154 atoms): 48 to 68 s each on 16 vCPUs (AMD EPYC, Intel Xeon).", "rough r²SCAN relaxations that age the cell, in our DFT code, 180 runs (153 to 155 atoms): 201 to 2,385 s each on 8 vCPUs (AMD EPYC, Intel Xeon).", "r²SCAN relaxations of the ageing's lower forms, in our DFT code (154 atoms): 348 s on 16 vCPUs (AMD EPYC).", "permittivities by perturbation theory, in r²SCAN and then DD-PBE0, in our DFT code (154 atoms): 79 s on one H100.", "single points in r²SCAN, TASK, HSE06, HISS, DD-PBE0, DD-RSH-CAM, with the search for lower states, in our DFT code (154 atoms): 142 s on one H100.", "effective masses by perturbation theory, in r²SCAN, TASK and HSE06, in our DFT code (154 atoms): 20 s on one H100.", "r²SCAN relaxations that test the cell's ageing, in our DFT code (153 atoms): 1,273 s on 16 vCPUs (AMD EPYC)."]}